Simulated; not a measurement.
{"material": "amorphous La₄₆Si₃₀Al₂₄ oxide", "family": "silicate, aluminate and oxynitride glasses", "design": {"Al": 24, "Mg": 0, "Sr": 0, "La": 46, "Y": 0, "Sc": 0, "Ta": 0, "Ti": 0, "nitrogen": 0}, "nominal_atomic_percent": {"La": 17.36, "Si": 11.32, "Al": 9.06, "O": 62.26}, "method": "One small cell of this glass, which a learned potential quenched from the melt. r²SCAN in the DFT code relaxed the atoms without spin, in a cell whose volume the potential had set, and HSE06 was run on the result. A gap lies between a cell's highest filled and lowest empty levels at Γ, so tail and defect states count. The formation energy is from the elements' crystals and O₂ and N₂ molecules, with no correction. The quench is many orders of magnitude faster than any real melt's, and the glass has no hydrogen or pores, so a deposited film may be denser or lighter. This composition may crystallise or unmix when it is really melted.", "check_against_measurements": "None of these values has been checked against measurements.", "atoms_in_the_cell": {"Al": 7, "La": 13, "O": 48, "Si": 9}, "shows_crystalline_order": false, "formation_energy_ev_per_atom": -3.367, "r2scan_gap_ev": 4.46, "hse06_gap_ev": 5.673, "relaxation": {"converged": true, "steps": 6, "energy_change_ev": -0.12, "largest_force_left_ev_per_angstrom": 0.045}, "structure_from_the_learned_potential": {"cubic_cell_side_angstrom": 10.385, "positions_angstrom": {"Al": [[5.227, 8.963, 0.872], [0.938, 10.125, 4.677], [3.346, 0.49, 6.594], [7.001, 6.128, 0.167], [0.874, 3.38, 0.757], [8.808, 1.499, 0.691], [10.223, 6.171, 9.799]], "La": [[5.328, 2.454, 10.109], [8.793, 5.963, 6.769], [8.419, 8.918, 9.428], [3.597, 8.909, 3.812], [1.698, 8.06, 7.854], [2.732, 6.136, 1.202], [9.221, 4.453, 2.986], [3.077, 2.688, 3.69], [6.927, 7.258, 3.37], [6.261, 2.729, 5.737], [1.289, 9.575, 1.037], [8.258, 9.657, 5.789], [1.904, 4.118, 7.321]], "O": [[6.791, 9.352, 7.753], [3.604, 8.447, 1.35], [10.353, 8.677, 4.529], [7.997, 1.39, 6.93], [8.934, 3.256, 4.936], [7.9, 9.416, 3.287], [7.219, 4.971, 1.499], [10.056, 2.773, 7.292], [2.188, 9.71, 5.846], [6.741, 4.594, 3.886], [5.482, 1.392, 7.971], [5.152, 3.175, 2.121], [5.527, 9.79, 2.468], [0.383, 5.753, 8.172], [0.295, 5.022, 0.608], [4.045, 4.379, 5.281], [9.544, 10.324, 0.466], [3.431, 6.554, 9.28], [2.539, 1.667, 7.624], [3.852, 4.016, 8.69], [1.197, 2.616, 9.607], [4.11, 9.619, 7.598], [5.118, 5.881, 7.187], [1.518, 10.24, 9.194], [4.683, 7.11, 4.811], [2.675, 6.346, 6.404], [6.789, 1.082, 4.259], [0.726, 7.649, 10.191], [4.88, 5.824, 2.286], [5.789, 5.278, 9.679], [8.475, 6.45, 9.638], [5.566, 10.043, 9.92], [7.654, 3.894, 7.533], [10.356, 5.956, 4.824], [8.305, 2.169, 9.501], [2.148, 3.781, 1.893], [9.276, 6.869, 2.748], [1.57, 7.384, 2.984], [7.315, 1.18, 1.58], [9.889, 2.584, 1.551], [10.154, 0.858, 5.287], [7.698, 7.378, 5.444], [3.346, 1.362, 10.307], [6.536, 7.754, 0.711], [9.604, 8.387, 7.569], [1.208, 3.029, 5.212], [1.883, 0.172, 3.255], [4.123, 1.217, 5.215]], "Si": [[4.531, 5.504, 8.686], [8.498, 2.556, 7.921], [2.165, 1.351, 9.194], [10.13, 2.447, 5.638], [4.149, 5.941, 5.821], [6.923, 0.263, 2.881], [5.491, 10.165, 8.274], [0.122, 7.216, 3.792], [5.889, 4.561, 2.484]]}}, "structure_relaxed_by_dft": {"cubic_cell_side_angstrom": 10.385, "positions_angstrom": {"Al": [[5.206, 8.985, 0.856], [0.917, 10.094, 4.708], [3.311, 0.451, 6.612], [6.987, 6.113, 0.158], [0.905, 3.382, 0.76], [8.851, 1.511, 0.692], [10.217, 6.153, 9.803]], "La": [[5.372, 2.52, 10.058], [8.783, 6.031, 6.771], [8.361, 8.911, 9.432], [3.67, 9.06, 3.871], [1.726, 8.017, 7.91], [2.76, 6.138, 1.246], [9.194, 4.429, 2.997], [3.111, 2.705, 3.677], [6.909, 7.295, 3.334], [6.288, 2.752, 5.759], [1.209, 9.508, 1.115], [8.25, 9.663, 5.784], [1.892, 4.093, 7.316]], "O": [[6.776, 9.356, 7.719], [3.591, 8.497, 1.382], [10.317, 8.658, 4.526], [7.98, 1.39, 6.952], [8.91, 3.212, 4.929], [7.918, 9.454, 3.28], [7.211, 4.958, 1.49], [10.044, 2.811, 7.272], [2.144, 9.657, 5.892], [6.753, 4.59, 3.893], [5.471, 1.394, 7.94], [5.157, 3.156, 2.156], [5.56, 9.838, 2.427], [0.403, 5.757, 8.177], [0.333, 5.028, 0.616], [4.054, 4.392, 5.262], [9.518, 10.309, 0.459], [3.448, 6.543, 9.27], [2.546, 1.648, 7.643], [3.89, 4.014, 8.61], [1.218, 2.583, 9.628], [4.103, 9.604, 7.622], [5.131, 5.913, 7.156], [1.617, 10.213, 9.283], [4.62, 7.133, 4.789], [2.666, 6.298, 6.447], [6.744, 1.085, 4.268], [0.704, 7.642, 10.181], [4.883, 5.792, 2.297], [5.792, 5.262, 9.648], [8.47, 6.442, 9.645], [5.608, 10.047, 9.904], [7.642, 3.895, 7.539], [10.321, 5.94, 4.801], [8.359, 2.203, 9.506], [2.197, 3.775, 1.88], [9.244, 6.863, 2.724], [1.515, 7.377, 2.95], [7.363, 1.247, 1.61], [9.937, 2.578, 1.566], [10.157, 0.85, 5.328], [7.667, 7.4, 5.405], [3.427, 1.439, 10.299], [6.494, 7.738, 0.687], [9.549, 8.343, 7.543], [1.205, 3.032, 5.186], [1.852, 0.147, 3.282], [4.064, 1.083, 5.168]], "Si": [[4.544, 5.51, 8.644], [8.497, 2.566, 7.923], [2.217, 1.339, 9.224], [10.136, 2.446, 5.629], [4.132, 5.958, 5.812], [6.948, 0.302, 2.877], [5.492, 10.176, 8.259], [0.086, 7.207, 3.775], [5.897, 4.541, 2.493]]}}, "run_times": ["a learned potential's quench at 7 K/ps in LAMMPS, 4 melts to a run, 4 runs (400 to 403 atoms): 3,767 to 4,272 s each on 4 vCPUs (AMD EPYC).", "a learned potential's quench of 6 small cells in LAMMPS (82 atoms): 249 s on 4 vCPUs (AMD EPYC).", "r²SCAN relaxation, 6 runs (77 to 82 atoms): 39 to 71 s each on 16 vCPUs (AMD EPYC, Intel Xeon).", "r²SCAN single point, 6 runs (77 to 82 atoms): 8 to 17 s each on 16 vCPUs (AMD EPYC, Intel Xeon).", "HSE06 single point, 6 runs (77 to 82 atoms): 15 to 27 s each on 16 vCPUs (AMD EPYC, Intel Xeon)."]}